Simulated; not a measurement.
{"property": "nucleation of a metal on a surface: a small cluster, flat against heaped", "metal": "Au", "atoms": 5, "substrate": "bare TiN(100)", "series": ["Au clusters on bare TiN(100), by the number of atoms", "Clusters of 5 atoms on bare TiN(100), by the metal", "Clusters of 5 Au atoms, by the substrate"], "slab": "The slab was cut from the bulk crystal, with 4 atomic layers. The lowest 2 are held at the bulk's places. Its cell has 104 atoms. ", "method": "Plane-wave PAW DFT, with a dipole correction, a 3×3 k-mesh and 0.15 eV of Gaussian smearing, from which the energies are extrapolated to none. r²SCAN+rVV10 (cutoff 510 eV) chose the structures. RPBE (510 eV) and PBEsol (510 eV) relaxed those again wherever they give a value, with no wider search. All are on r²SCAN+rVV10's lattice. In the DFT code each final energy had a search for lower electronic states with collinear spins, which doesn't try every magnetic order. There is no spin–orbit, zero-point or thermal term, and no vibrations were calculated. The free atom is in each method's lowest state, which needn't be the real atom's.", "search": "The learned potentials PET-MAD-S v1.6.0 and PET-OMat-S v1.0.0 (with D3) and a third one relaxed 510 random, grown and altered starts, and any that split or came within 4.3 Å of its periodic image was dropped. r²SCAN+rVV10 at 450 eV on a 2×2 k-mesh shifted off Γ began to relax 22 of their low structures, and went on with 8, of which 4 had the full settings. A potential also chose some of the relaxations' steps, but every structure here ends on DFT's own forces (at most 0.06 eV/Å, or 0.08 in the other relaxed methods).", "definitions": "A cluster is heaped if an atom sits on top of others, or stands over 1.2 Å above one and clearly further from the slab, so an upright one counts. Any other is called flat, and can be tilted, puckered or even three-dimensional. Either may be a saddle. One under which a bond of the slab has parted counts apart, as reacted. Reactions, alloying and defects weren't searched for. But for their difference, the energies are of the lower of flat and heaped, and a positive binding is a gain.", "known_errors": "This method missed our own marks against measurements. In r²SCAN+rVV10, dimers' binding on metals had a median error of 47% (0.09 eV; always guessing the measured median gives 34%), too strong in 6 of 14, with the right sign in 10 of 11 changes over 0.1 eV. Lone atoms' binding, nearly all on metals, had a median error of 26% (0.53 eV; always guessing the measured median gives 15%), too strong in 21 of 26, with the right sign in 48 of 62 changes over 0.1 eV. Whether the flat cluster of six is the lower gave the observed wetting in 50 of 59 pairs, and wrongly said 'wets' in 9 and 'does not wet' in 0, while guessing that metals alone are wetted gets 50. No nitride, silica or passivated face was among these. A search of twice the effort from another seed, on 25 random pairs of this sort, ended over 0.1 eV lower for 8 of 129 structures and as much higher for 1 (by at most 1.2 eV, or 11% of that one's binding against free atoms). It found 6 forms that the first hadn't, and missed 3. With a denser mesh (and a metal one layer thicker) or a wider sheet, the binding per atom of 12 clusters of four against free atoms moved by at most 0.09 eV (2%). Heaped less flat moved by at most 0.11 eV (10% of its mean size), but for one case whose new search missed the lowest heap, by 2.0 eV.", "doubts": ["Some of these results are doubtful; see the notes after them."], "energies_eV": {"heaped less flat, for the whole cluster (positive if flat is lower)": {"r²SCAN+rVV10": 1.05, "RPBE": 0.7, "PBEsol": 0.79}, "binding per atom, against lone adatoms": {"r²SCAN+rVV10": 0.28, "RPBE": 0.09, "PBEsol": 0.34}, "binding of the last atom, against a lone adatom": {"r²SCAN+rVV10": 0.4, "RPBE": 0.11, "PBEsol": 0.43}, "energy per atom over the bulk metal": {"r²SCAN+rVV10": 0.71, "RPBE": 0.3, "PBEsol": 0.81}, "binding per atom, against free atoms": {"r²SCAN+rVV10": 3.11, "RPBE": 2.16, "PBEsol": 2.92}, "binding against two clusters, of 3 and 2 atoms": {"r²SCAN+rVV10": 0.96, "RPBE": 0.76, "PBEsol": 1.0}}, "agreement_on_the_sign": {"heaped less flat, for the whole cluster (positive if flat is lower)": "all 3 methods agree", "binding per atom, against lone adatoms": "all 3 methods agree"}, "structures_in_r²SCAN+rVV10": {"surface_cell_ang": [[10.77, 0.0], [0.0, 10.77]], "flat": {"shape": "a line", "raised_atoms": 0, "distances_between_neighbours_ang": [2.64, 2.64, 2.69, 2.69], "each_atom's_nearest_in_the_slab_ang": ["Ti 2.62", "Ti 2.65", "Ti 2.65", "Ti 2.63", "Ti 2.65"], "heights_over_the_clean_slab's_highest_atom_but_H_ang": [2.56, 2.61, 2.59, 2.56, 2.59], "largest_move_of_a_slab_atom_but_H_ang": 0.17, "bader_charge_e": -1.75, "atoms'_Hirshfeld_moments_muB": [0.0, 0.0, 0.0, 0.0, 0.0], "moment_of_the_cell_muB": 0.0, "work_function_eV": 4.44, "binding_within_the_cluster_lifted_off_and_frozen_eV": 7.01, "binding_of_that_frozen_cluster_to_the_slab_eV": 8.53, "distance_to_its_periodic_image_ang": 5.2, "atoms_from_its_middle_ang": ["Au -3.00 -4.40 -0.02", "Au 0.00 0.00 0.02", "Au 1.47 2.19 0.01", "Au 3.00 4.41 -0.02", "Au -1.47 -2.19 0.01"], "nearest_slab_atoms_ang": ["Ti -3.28 -4.95 -2.57", "Ti 3.30 4.95 -2.57", "Ti 0.01 0.00 -2.62", "Ti 1.65 2.47 -2.62", "Ti -1.63 -2.47 -2.62", "N -3.73 -2.87 -2.66", "N 3.75 2.87 -2.66", "N 1.23 4.56 -2.65", "N -1.20 -4.56 -2.65", "N 2.10 0.40 -2.66", "N -2.08 -0.39 -2.66", "N -0.43 2.08 -2.66", "N 0.45 -2.08 -2.66"]}, "heaped": {"shape": "planar", "raised_atoms": 1, "distances_between_neighbours_ang": [2.57, 2.64, 2.64, 2.66, 2.72], "each_atom's_nearest_in_the_slab_ang": ["Ti 2.57", "Ti 2.61", "Ti 2.62", "Ti 2.73", "Ti 5.02"], "heights_over_the_clean_slab's_highest_atom_but_H_ang": [2.54, 2.56, 2.6, 2.71, 4.9], "largest_move_of_a_slab_atom_but_H_ang": 0.21, "bader_charge_e": -1.52, "atoms'_Hirshfeld_moments_muB": [0.0, 0.0, 0.0, 0.0, 0.0], "moment_of_the_cell_muB": 0.0, "work_function_eV": 4.75, "binding_within_the_cluster_lifted_off_and_frozen_eV": 7.93, "binding_of_that_frozen_cluster_to_the_slab_eV": 6.57, "distance_to_its_periodic_image_ang": 6.0, "atoms_from_its_middle_ang": ["Au -1.90 -2.85 -0.52", "Au 1.01 1.55 -0.50", "Au 2.46 3.76 -0.46", "Au -0.40 -0.60 -0.35", "Au -1.18 -1.85 1.84"], "nearest_slab_atoms_ang": ["Ti -2.28 -3.39 -3.01", "Ti 1.02 1.57 -3.11", "Ti 2.67 4.05 -3.06", "Ti -0.61 -0.89 -3.06", "N -0.18 -2.97 -3.13", "N -2.71 -1.29 -3.13", "N 0.59 3.66 -3.13", "N 3.12 1.97 -3.13", "N 1.47 -0.50 -3.14", "N -1.06 1.18 -3.14"]}}, "lone_adatom": {"binding_against_the_free_atom_eV": {"r²SCAN+rVV10": 2.83, "RPBE": 2.07, "PBEsol": 2.58}, "in_r²SCAN+rVV10": {"each_atom's_nearest_in_the_slab_ang": ["Ti 2.52"], "heights_over_the_clean_slab's_highest_atom_but_H_ang": [2.55], "largest_move_of_a_slab_atom_but_H_ang": 0.19, "bader_charge_e": -0.62, "atoms'_Hirshfeld_moments_muB": [0.0], "moment_of_the_cell_muB": 0.0, "work_function_eV": 3.58}}, "free_atom's_unpaired_electrons": {"r²SCAN+rVV10": 1.0, "RPBE": 1.0, "PBEsol": 1.0}, "bulk_metal_cohesive_energy_eV": {"r²SCAN+rVV10": 3.82, "RPBE": 2.46, "PBEsol": 3.73}, "clean_slab_in_r²SCAN+rVV10": {"work_function_eV": 2.77}, "other_runs": "Those of the lone adatom, the clean slab and the other references are in this pair's record of two atoms, and each smaller cluster's in its own.", "notes_on_the_results": {"doubts": ["With 4 and 5 Au a learned potential gave a lower structure that came too near its periodic image, such as an endless chain, so a larger cell may hold a lower and longer shape.", "The program questioned the state or energy of the lone adatom in r²SCAN+rVV10 (unconfirmed_nonmagnetic_state)."]}, "run_times": ["relaxations with a learned potential, and not DFT, 5 runs (109 atoms): 1 to 17 s each on one shared H100.", "search for a cluster's structures on the learned potential PET-MAD-S v1.6.0 (109 atoms): 619 s on 8 vCPUs (AMD EPYC).", "search for a cluster's structures on the learned potential PET-OMat-S v1.0.0 (109 atoms): 787 s on 8 vCPUs (AMD EPYC).", "r²SCAN+rVV10 points of a first look at a cluster, in the DFT code, 10 runs (109 atoms): 83 to 135 s each on 8 vCPUs (AMD EPYC, Intel Xeon).", "r²SCAN+rVV10 points of a first look at a cluster (first steps chosen on PET-MAD-S v1.6.0, corrected to them), in the DFT code, 8 runs (109 atoms): 120 to 151 s each on 8 vCPUs (AMD EPYC).", "r²SCAN+rVV10 points of a first look at a cluster (first steps chosen on PET-OMat-S v1.0.0, corrected to them), in the DFT code, 4 runs (109 atoms): 114 to 168 s each on 8 vCPUs (AMD EPYC).", "r²SCAN+rVV10 points that relax a cluster, with the search for lower states (first steps chosen on PET-OMat-S v1.0.0, corrected to them), in the DFT code, 2 runs (109 atoms): 627 to 1,354 s each on 32 vCPUs (AMD EPYC).", "r²SCAN+rVV10 points that relax a cluster, with the search for lower states, in the DFT code (109 atoms): 840 s on 32 vCPUs (AMD EPYC).", "r²SCAN+rVV10 points that relax a cluster, with the search for lower states (first steps chosen on PET-MAD-S v1.6.0, corrected to them), in the DFT code (109 atoms): 1,033 s on 32 vCPUs (Intel Xeon).", "RPBE points that relax a cluster, with the search for lower states (first steps chosen on PET-OMat-S v1.0.0, corrected to them), in the DFT code (109 atoms): 267 s on 32 vCPUs (AMD EPYC).", "PBEsol points that relax a cluster, with the search for lower states (first steps chosen on PET-OMat-S v1.0.0, corrected to them), in the DFT code (109 atoms): 327 s on 32 vCPUs (AMD EPYC).", "r²SCAN+rVV10 single points of a cluster lifted off its slab, with the search for lower states, in the DFT code, 2 runs (5 atoms): 82 to 97 s each on 8 vCPUs (AMD EPYC).", "RPBE points that relax a cluster, with the search for lower states (first steps chosen on PET-MAD-S v1.6.0, corrected to them), in the DFT code (109 atoms): 331 s on 32 vCPUs (AMD EPYC).", "PBEsol points that relax a cluster, with the search for lower states (first steps chosen on PET-MAD-S v1.6.0, corrected to them), in the DFT code (109 atoms): 359 s on 32 vCPUs (AMD EPYC)."]}